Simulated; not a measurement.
{"subject": "Diffusion of C as an interstitial along the coincidence interface of tetragonal MoSi2(110) with Si-terminated 3C-SiC(111)", "series": ["Interstitials diffusing along the coincidence interface of tetragonal MoSi2(110) with Si-terminated 3C-SiC(111), in which the moving element changes", "Diffusion of C as an interstitial along interfaces of MoSi2 (C11b), in which the liner or cap changes"], "method": "Plane-wave PAW r²SCAN, at a cutoff of 450 eV, with no spin–orbit coupling, zero-point energy, tunnelling or entropy. The periodic cell has 144 sites and one defect, 9.0 Å from its images. Its size is fixed, as are the atoms at its second interface, 13.5 Å away through the MoSi2 and 10.5 Å on the other side. The perfect crystal's cell has 81 sites, and meshes that are about as dense. The perfect crystal's lowest form, and another that our calculation of its segregation found, were also relaxed in r²SCAN in a cell of 432 sites, where that method puts the other one lower. That changes its lowest energy by -0.12 eV in r²SCAN, -0.04 eV in PBEsol and -0.03 eV in RPBE, and the segregation energies count from there. The perfect crystal's barriers are still the smaller cell's. A learned potential proposed the defect's forms and the hops between them, some of several atoms at once, from 4.5 Å into the MoSi2, where heights are negative, to 1.0 Å beyond the interface. The guest wasn't tried on the sites of the SiC or inside that, where it may lie lower. An optimiser of ours then relaxed on r²SCAN's forces the forms that might be lowest, and the forms and saddles of the lowest routes, aiming at 0.03 eV/Å, on 6 k-points and with a Gaussian smearing of 0.25 eV. Those runs had no spin. Hops in which atoms pass from site to site in a ring round the cell, or that take an antisite about half its width from the rest of the defect, were left out. Each relaxed hop was traced from end to end, in steps that move no atom by more than about 1 Å, so a short one may have no points but its ends and its top. No frequencies were calculated. Each energy is a single point on 35 k-points, with a search for lower electronic states, extrapolated from a smearing of 0.15 eV. There the program solves a few k-points and interpolates to the rest, and the search's trials take a coarser mesh. The other methods are such single points on r²SCAN's deciding structures, on 35 k-points, scaled to their own volume of MoSi2: PBEsol (390 eV, lengths × 0.9978) and RPBE (390 eV, lengths × 1.0101). Lengths, charges and moments are r²SCAN's. A route is a chain of hops that carries C on without end, at least partly along the named direction, and its migration barrier is its highest point over that defect's lowest form. Each migration barrier counts from the lowest state in its own cell, so where the interface binds the mover it can have a higher one than the crystal and still carry more.", "known_errors": "In random cases without a gap, a second search, twice as hard and on another potential, changed the easiest direction's value by 0.03 eV on average (2% of the mean value), and by over 0.1 eV in 4 of 32, and the other direction's by 0.02 eV on average (1% of the mean value), and by over 0.1 eV in 3 of 32. In tests, mostly of metals' grain boundaries, a new search in a cell of about twice the area changed the easiest direction's value by 0.15 eV on average (8% of the mean value), and by over 0.1 eV in 7 of 12, and the other direction's by 0.13 eV on average (6% of the mean value), and by over 0.1 eV in 3 of 11. One ordered boundary or interface at 0 K isn't a real one, which is more disordered and has many routes. In MoSi2 and WSi2 a defect's energy can converge slowly with the cell's size. So a weak binding's sign may differ at a lower coverage. ", "lab_check": "This sort missed its lab check, of activation energies along wires' interfaces. Differences between liners or caps were off by 0.39 eV, or 128% of their measured size. Real liners and caps are often amorphous, and ours are crystals.", "clean_interface": {"method": "r²SCAN", "surface_cells_of_wire_and_partner": [4, 9], "angle_between_their_shortest_lattice_vectors_deg": 0.1, "wire_strain_percent": 0, "partner_principal_strains_percent": [-2.0, -2.3], "wire_thickness_A": 13.5, "partner_thickness_A": 10.5, "wire_atoms_in_a_full_layer": 12, "wire_atoms_added_at_the_interface": 0, "wires_outer_layers": [{"atoms": 12, "spacing_from_the_partners_first_layer_A": 2.42}], "pairs_across_the_interface": {"Mo-C": {"shortest_A": 3.04}, "Mo-Si": {"shortest_A": 2.52, "within_3.18_A": {"pairs_per_nm2": 9.9, "mean_A": 2.78}}, "Si-C": {"shortest_A": 3.09}, "Si-Si": {"shortest_A": 2.34, "within_2.66_A": {"pairs_per_nm2": 2.8, "mean_A": 2.4}}}, "work_of_separation_J_m2": 3.28, "work_of_parting_one_layer_within_the_wire_J_m2": 4.05, "found_by": "learned potentials' searches over translations and the number of the wire's formula units, with the lowest forms relaxed in r²SCAN. The orientation and termination were chosen, and the interface was kept sharp."}, "in_the_perfect_crystal": [{"defect": "C as an interstitial", "searched": {"PET-MAD": {"starts": 30, "forms": 3, "paths": 85}, "r²SCAN": {"forms": 2, "paths": 4, "further_tops_looked_at": 8}}, "forms": [{"form": "A", "C": {"neighbours_A": {"Si": [1.84, 1.84, 1.95], "Mo": [2.03, 2.19]}, "next_atom_beyond_those_A": 2.4, "Voronoi_volume_A3": 8.4, "Bader_charge_e": -2.57}, "over_the_lowest_form_eV": {"r²SCAN": 0.0}}, {"form": "B", "C": {"neighbours_A": {"Si": [1.95, 1.95, 1.95, 1.96]}, "next_atom_beyond_those_A": 2.53, "Voronoi_volume_A3": 8.8, "Bader_charge_e": -2.69}, "over_the_lowest_form_eV": {"r²SCAN": 0.36}}], "main_hops": [{"hop": 1, "between_forms": ["A", "B"], "atoms_that_move_A": [["C", 0.74]], "C_at_the_top": {"neighbours_A": {"Si": [1.95, 1.95, 1.95, 1.96]}, "next_atom_beyond_those_A": 2.53, "Voronoi_volume_A3": 8.8, "Bader_charge_e": -2.68}, "top": "Its higher end, as no barrier was found between the two.", "top_over_its_two_ends_eV": {"r²SCAN": [0.36, 0.0]}, "top_over_the_lowest_form_eV": {"r²SCAN": 0.36}}, {"hop": 2, "between_forms": ["A", "A"], "atoms_that_move_A": [["C", 2.48]], "C_at_the_top": {"neighbours_A": {"Si": [1.81, 1.91], "Mo": [2.0, 2.0]}, "next_atom_beyond_those_A": 2.49, "Voronoi_volume_A3": 8.7, "Bader_charge_e": -2.14}, "top_over_its_two_ends_eV": {"r²SCAN": [0.52, 0.52]}, "top_over_the_lowest_form_eV": {"r²SCAN": 0.52}}], "lowest_route_in_any_direction": {"hops_in_a_repeat": 6, "repeat_A": 7.82, "highest_hop": 2, "migration_barrier_eV": {"r²SCAN": 0.52, "PBEsol": 0.4, "RPBE": 0.36}}}], "at_the_interface": [{"defect": "C as an interstitial", "searched": {"PET-MAD": {"starts": 224, "forms": 58, "paths": 280}, "r²SCAN": {"forms": 10, "paths": 9, "further_tops_looked_at": 12}}, "forms": [{"form": "A", "C": {"height_A": -0.45, "neighbours_A": {"Si": [1.79, 1.8, 1.81]}, "next_atom_beyond_those_A": 2.43, "Voronoi_volume_A3": 10.5, "Bader_charge_e": -2.62}, "over_the_lowest_form_eV": {"r²SCAN": 0.0}}, {"form": "B", "C": {"height_A": -0.45, "neighbours_A": {"Si": [1.8, 1.81, 1.83]}, "next_atom_beyond_those_A": 2.35, "Voronoi_volume_A3": 10.3, "Bader_charge_e": -2.61}, "over_the_lowest_form_eV": {"r²SCAN": 0.45}}, {"form": "C", "C": {"height_A": -0.34, "neighbours_A": {"Si": [1.79, 1.88, 1.88]}, "next_atom_beyond_those_A": 2.38, "Voronoi_volume_A3": 10.0, "Bader_charge_e": -2.58}, "over_the_lowest_form_eV": {"r²SCAN": 0.46}}, {"form": "D", "C": {"height_A": -0.34, "neighbours_A": {"Si": [1.77, 1.79, 1.83]}, "next_atom_beyond_those_A": 2.47, "Voronoi_volume_A3": 10.7, "Bader_charge_e": -2.61}, "over_the_lowest_form_eV": {"r²SCAN": 0.69}}, {"form": "E", "C": {"height_A": -0.31, "neighbours_A": {"Si": [1.79, 1.9, 1.92]}, "next_atom_beyond_those_A": 2.41, "Voronoi_volume_A3": 9.9, "Bader_charge_e": -2.55}, "over_the_lowest_form_eV": {"r²SCAN": 0.88}}, {"form": "F", "C": {"height_A": -0.22, "neighbours_A": {"Si": [1.8, 1.84, 1.91]}, "next_atom_beyond_those_A": 2.42, "Voronoi_volume_A3": 9.9, "Bader_charge_e": -2.57}, "over_the_lowest_form_eV": {"r²SCAN": 0.97}}, {"form": "G", "C": {"height_A": -0.34, "neighbours_A": {"Si": [1.8, 1.82, 1.82]}, "next_atom_beyond_those_A": 2.36, "Voronoi_volume_A3": 10.5, "Bader_charge_e": -2.58}, "over_the_lowest_form_eV": {"r²SCAN": 1.41}}, {"form": "H", "C": {"height_A": -0.34, "neighbours_A": {"Si": [1.85, 1.86, 1.9], "Mo": [1.93]}, "next_atom_beyond_those_A": 2.58, "Voronoi_volume_A3": 9.6, "Bader_charge_e": -2.43}, "over_the_lowest_form_eV": {"r²SCAN": 2.78}}], "main_hops": [{"hop": 1, "between_forms": ["C", "F"], "atoms_that_move_A": [["C", 1.76]], "C_at_the_top": {"height_A": -0.27, "neighbours_A": {"Si": [1.76, 1.82], "Mo": [2.06]}, "next_atom_beyond_those_A": 2.45, "Voronoi_volume_A3": 11.0, "Bader_charge_e": -1.96}, "top_over_its_two_ends_eV": {"r²SCAN": [1.39, 0.89]}, "top_over_the_lowest_form_eV": {"r²SCAN": 1.86}}, {"hop": 2, "between_forms": ["A", "F"], "atoms_that_move_A": [["C", 2.39]], "C_at_the_top": {"height_A": -0.24, "neighbours_A": {"Si": [1.8, 1.84, 2.1], "Mo": [2.09]}, "next_atom_beyond_those_A": 2.49, "Voronoi_volume_A3": 10.0, "Bader_charge_e": -2.22}, "top_over_its_two_ends_eV": {"r²SCAN": [2.19, 1.23]}, "top_over_the_lowest_form_eV": {"r²SCAN": 2.19}}, {"hop": 3, "between_forms": ["D", "C"], "atoms_that_move_A": [["C", 2.38]], "C_at_the_top": {"height_A": -0.31, "neighbours_A": {"Si": [1.79, 1.84, 2.24], "Mo": [2.03]}, "next_atom_beyond_those_A": 2.62, "Voronoi_volume_A3": 10.2, "Bader_charge_e": -2.07}, "top_over_its_two_ends_eV": {"r²SCAN": [1.56, 1.78]}, "top_over_the_lowest_form_eV": {"r²SCAN": 2.25}}, {"hop": 4, "between_forms": ["G", "E"], "atoms_that_move_A": [["C", 2.36]], "C_at_the_top": {"height_A": -0.33, "neighbours_A": {"Si": [1.8, 1.81], "Mo": [1.92]}, "next_atom_beyond_those_A": 2.28, "Voronoi_volume_A3": 10.2, "Bader_charge_e": -2.07}, "top_over_its_two_ends_eV": {"r²SCAN": [0.88, 1.41]}, "top_over_the_lowest_form_eV": {"r²SCAN": 2.29}}, {"hop": 5, "between_forms": ["A", "D"], "atoms_that_move_A": [["C", 2.52]], "C_at_the_top": {"height_A": -0.19, "neighbours_A": {"Si": [1.81, 2.05, 2.07], "Mo": [2.12]}, "next_atom_beyond_those_A": 2.47, "Voronoi_volume_A3": 9.6, "Bader_charge_e": -2.07}, "top_over_its_two_ends_eV": {"r²SCAN": [2.62, 1.93]}, "top_over_the_lowest_form_eV": {"r²SCAN": 2.62}}, {"hop": 6, "between_forms": ["B", "F"], "atoms_that_move_A": [["C", 2.32]], "C_at_the_top": {"height_A": -0.21, "neighbours_A": {"Si": [1.82, 1.85, 2.13], "Mo": [2.03]}, "next_atom_beyond_those_A": 2.46, "Voronoi_volume_A3": 9.9, "Bader_charge_e": -2.16}, "top_over_its_two_ends_eV": {"r²SCAN": [2.19, 1.67]}, "top_over_the_lowest_form_eV": {"r²SCAN": 2.64}}, {"hop": 7, "between_forms": ["H", "G"], "atoms_that_move_A": [["C", 1.46]], "C_at_the_top": {"height_A": -0.19, "neighbours_A": {"Si": [1.89, 1.94, 2.13, 2.21], "Mo": [1.94]}, "next_atom_beyond_those_A": 2.49, "Voronoi_volume_A3": 9.4, "Bader_charge_e": -2.25}, "top_over_its_two_ends_eV": {"r²SCAN": [0.14, 1.52]}, "top_over_the_lowest_form_eV": {"r²SCAN": 2.92}}, {"hop": 8, "between_forms": ["H", "B"], "atoms_that_move_A": [["C", 2.17]], "C_at_the_top": {"height_A": -0.23, "neighbours_A": {"Si": [1.85, 1.93], "Mo": [1.89]}, "next_atom_beyond_those_A": 2.35, "Voronoi_volume_A3": 9.7, "Bader_charge_e": -1.98}, "top_over_its_two_ends_eV": {"r²SCAN": [0.21, 2.54]}, "top_over_the_lowest_form_eV": {"r²SCAN": 2.99}}], "lowest_route_along_[-111]": {"hops_in_a_repeat": 4, "repeat_A": {"[-111]": 9.04, "the normal to [-111]": 0.0}, "highest_hop": 5, "migration_barrier_eV": {"r²SCAN": 2.62, "PBEsol": 2.17, "RPBE": 2.24}}, "lowest_route_along_the_normal_to_[-111]": {"hops_in_a_repeat": 5, "repeat_A": {"[-111]": 4.5, "the normal to [-111]": 7.84}, "highest_hop": 8, "migration_barrier_eV": {"r²SCAN": 2.99, "PBEsol": 2.56, "RPBE": 2.57}}}], "result": {"in the perfect crystal": {"migration_barrier_eV": {"r²SCAN": 0.52, "PBEsol": 0.4, "RPBE": 0.36}}, "along [-111]": {"migration_barrier_eV": {"r²SCAN": 2.62, "PBEsol": 2.17, "RPBE": 2.24}}, "along the normal to [-111]": {"migration_barrier_eV": {"r²SCAN": 2.99, "PBEsol": 2.56, "RPBE": 2.57}}, "segregation_energy_eV_negative_if_bound": {"r²SCAN": -4.67, "PBEsol": -4.04, "RPBE": -4.14}, "easiest_top_over_the_lowest_state_in_the_perfect_crystal_eV": {"r²SCAN": -2.06, "PBEsol": -1.88, "RPBE": -1.9}, "easiest_direction_less_the_perfect_crystal_eV": {"r²SCAN": 2.1, "PBEsol": 1.76, "RPBE": 1.88}, "agreement": "The methods agree on the sign. In r²SCAN, PBEsol and RPBE the migration barrier is higher along the interface. They span 0.34 eV, or 16% of the largest.", "with_the_segregation_energy_counted": {"about": "That difference plus the segregation energy is the change in the activation energy of the flux that this defect carries, while it's dilute and in equilibrium with the perfect crystal. A strongly bound one soon fills its sites, and then gains less. Another defect may carry more.", "easiest_direction_less_the_perfect_crystal_eV": {"r²SCAN": -2.58, "PBEsol": -2.28, "RPBE": -2.26}, "agreement": "The methods agree on the sign. In r²SCAN, PBEsol and RPBE that flux has a lower activation energy along the interface. They span 0.32 eV, or 12% of the largest."}, "log10_rates": {"about": "The common logarithm of (kT/h) exp(−E/kT), per second, with that migration barrier as E. The prefactor is assumed, and entropies and correlation are left out, so it may be off by a few powers of ten. It's for a defect that is already there.", "at_100_C": {"easiest direction": {"r²SCAN": -22.5, "PBEsol": -16.4, "RPBE": -17.4, "spread": 6.1}, "perfect crystal": {"r²SCAN": 5.9, "PBEsol": 7.5, "RPBE": 8.0, "spread": 2.1}}, "at_400_C": {"easiest direction": {"r²SCAN": -6.5, "PBEsol": -3.1, "RPBE": -3.6, "spread": 3.4}, "perfect crystal": {"r²SCAN": 9.3, "PBEsol": 10.2, "RPBE": 10.5, "spread": 1.2}}}}, "structures": {"of": "C as an interstitial, at the interface, relaxed in r²SCAN", "cell_A": [[9.0347, 0.0, 0.0], [4.4959, 7.8367, 0.0], [-0.4958, 0.0552, 24.0466]], "interface_at_z_A": 12.02, "symbols": "Mo Si Si Mo Si Si Mo Si Si Mo Si Si Si Si Si Si Si Si Si Si Si C C C C C C C C C Mo Si Si Mo Si Si Mo Si Si Mo Si Si Mo Si Si Mo Si Si Mo Si Si Mo Si Si Mo Si Si Mo Si Si Mo Si Si Mo Si Si Mo Si Si Mo Si Si Mo Si Si Mo Si Si Mo Si Si Mo Si Si Mo Si Si Mo Si Si Si Si Si Si Si Si Si Si Si C C C C C C C C C Si Si Si Si Si Si Si Si Si C C C C C C C C C Si Si Si Si Si Si Si Si Si C C C C C C C C C C", "lowest_form_A": [[0.6, 0.37, 23.58], [2.88, 1.68, 23.28], [9.58, 2.96, 23.5], [5.13, 0.35, 23.55], [7.33, 1.66, 23.64], [5.14, 2.99, 23.62], [2.84, 4.3, 23.55], [5.07, 5.56, 23.64], [11.91, 6.91, 23.2], [7.38, 4.29, 23.73], [9.64, 5.6, 23.67], [7.32, 6.86, 23.5], [4.45, 2.6, 20.82], [7.48, 7.83, 20.81], [5.95, 5.2, 20.93], [1.46, 2.62, 20.82], [4.48, 7.85, 20.84], [2.94, 5.21, 20.77], [7.46, 2.6, 20.94], [10.46, 7.82, 20.77], [8.96, 5.22, 20.91], [2.94, 1.72, 21.39], [5.98, 6.99, 21.56], [4.38, 4.33, 21.5], [9.02, 1.74, 21.56], [11.99, 6.96, 21.32], [10.52, 4.35, 21.49], [5.92, 1.68, 21.5], [8.99, 6.99, 21.49], [7.46, 4.34, 21.49], [6.71, 6.17, 1.8], [8.97, 7.49, 1.72], [2.19, 0.93, 1.7], [11.23, 6.17, 1.8], [4.47, 7.48, 1.7], [6.71, 0.91, 1.76], [4.46, 2.24, 1.77], [6.72, 3.56, 1.82], [4.42, 4.86, 1.76], [8.98, 2.25, 1.8], [2.22, 3.55, 1.72], [8.98, 4.86, 1.82], [7.83, 4.19, 4.05], [10.11, 5.51, 4.01], [7.82, 6.8, 4.01], [3.31, 4.18, 4.02], [5.58, 5.5, 4.0], [12.34, 6.8, 4.01], [5.58, 0.27, 4.02], [7.85, 1.58, 4.01], [5.56, 2.87, 4.01], [1.07, 0.27, 4.02], [3.33, 1.58, 3.99], [10.09, 2.88, 4.01], [8.96, 2.2, 6.28], [2.18, 3.52, 6.27], [8.94, 4.81, 6.29], [4.44, 2.21, 6.26], [6.71, 3.52, 6.29], [4.41, 4.82, 6.27], [11.2, 6.14, 6.27], [4.43, 7.44, 6.26], [6.69, 0.9, 6.26], [6.68, 6.13, 6.27], [8.95, 7.44, 6.26], [2.17, 0.9, 6.26], [1.02, 0.24, 8.52], [3.3, 1.56, 8.46], [10.04, 2.86, 8.57], [5.56, 0.24, 8.51], [7.82, 1.56, 8.56], [5.55, 2.85, 8.53], [3.28, 4.16, 8.49], [5.55, 5.46, 8.51], [12.31, 6.76, 8.54], [7.82, 4.13, 8.53], [10.08, 5.45, 8.56], [7.79, 6.74, 8.49], [6.66, 6.04, 10.65], [8.99, 7.19, 10.59], [2.06, 1.11, 10.57], [11.23, 6.11, 10.72], [4.44, 7.37, 10.86], [6.62, 0.88, 10.78], [4.38, 2.22, 10.64], [6.62, 3.52, 10.82], [4.44, 4.78, 10.7], [8.93, 2.18, 10.91], [2.2, 3.56, 10.86], [8.93, 4.79, 11.0], [9.0, 5.22, 13.33], [7.55, 2.69, 13.28], [10.55, 7.84, 13.24], [6.07, 5.33, 13.2], [4.5, 2.66, 13.16], [7.55, 7.92, 13.37], [2.95, 5.3, 13.19], [1.47, 2.66, 13.3], [4.54, 7.92, 13.32], [7.5, 4.4, 13.97], [6.03, 1.78, 13.86], [9.04, 6.99, 13.92], [4.51, 4.43, 13.8], [3.0, 1.82, 13.94], [6.04, 7.05, 13.95], [10.53, 4.39, 13.94], [9.02, 1.8, 13.99], [12.07, 7.03, 13.91], [9.02, 6.99, 15.8], [7.5, 4.38, 15.83], [6.01, 1.77, 15.77], [6.01, 7.01, 15.82], [4.5, 4.4, 15.74], [2.99, 1.8, 15.8], [12.04, 7.0, 15.81], [10.52, 4.38, 15.82], [9.02, 1.78, 15.86], [7.51, 6.12, 16.46], [5.99, 3.51, 16.43], [4.5, 0.9, 16.41], [4.5, 6.12, 16.43], [3.0, 3.52, 16.42], [1.5, 0.91, 16.45], [10.52, 6.12, 16.42], [9.01, 3.52, 16.48], [7.51, 0.9, 16.45], [4.49, 0.88, 18.29], [7.48, 6.1, 18.35], [5.98, 3.5, 18.34], [1.48, 0.89, 18.32], [4.48, 6.11, 18.32], [2.98, 3.5, 18.3], [7.5, 0.89, 18.33], [10.49, 6.1, 18.3], [8.98, 3.5, 18.36], [7.48, 7.84, 18.94], [5.96, 5.24, 19.0], [4.48, 2.62, 18.94], [4.48, 7.86, 18.95], [2.97, 5.24, 18.91], [1.46, 2.63, 18.95], [10.48, 7.85, 18.91], [9.0, 5.24, 19.0], [7.48, 2.61, 19.01], [7.71, 8.02, 11.57]], "top_of_the_easiest_route_A": [[0.6, 0.37, 23.58], [2.88, 1.68, 23.28], [9.58, 2.96, 23.5], [5.13, 0.35, 23.55], [7.33, 1.66, 23.64], [5.14, 2.99, 23.62], [2.84, 4.3, 23.55], [5.07, 5.56, 23.64], [11.91, 6.91, 23.2], [7.38, 4.29, 23.73], [9.64, 5.6, 23.67], [7.32, 6.86, 23.5], [4.45, 2.6, 20.82], [7.48, 7.83, 20.81], [5.95, 5.2, 20.93], [1.46, 2.62, 20.82], [4.48, 7.85, 20.84], [2.94, 5.21, 20.77], [7.46, 2.6, 20.94], [10.46, 7.82, 20.77], [8.96, 5.22, 20.91], [2.94, 1.72, 21.39], [5.98, 6.99, 21.56], [4.38, 4.33, 21.5], [9.02, 1.74, 21.56], [11.99, 6.96, 21.32], [10.52, 4.35, 21.49], [5.92, 1.68, 21.5], [8.99, 6.99, 21.49], [7.46, 4.34, 21.49], [6.72, 6.17, 1.8], [8.99, 7.5, 1.72], [2.2, 0.94, 1.7], [11.25, 6.18, 1.8], [4.48, 7.49, 1.7], [6.72, 0.92, 1.76], [4.47, 2.25, 1.77], [6.74, 3.56, 1.82], [4.43, 4.87, 1.76], [8.99, 2.26, 1.8], [2.23, 3.56, 1.72], [8.99, 4.87, 1.82], [7.86, 4.2, 4.05], [10.13, 5.52, 4.01], [7.84, 6.81, 4.01], [3.34, 4.2, 4.03], [5.6, 5.51, 4.0], [12.36, 6.81, 4.01], [5.61, 0.28, 4.02], [7.88, 1.59, 4.01], [5.58, 2.88, 4.01], [1.09, 0.28, 4.02], [3.35, 1.59, 3.99], [10.11, 2.89, 4.01], [8.99, 2.22, 6.28], [2.22, 3.54, 6.28], [8.98, 4.83, 6.29], [4.47, 2.22, 6.26], [6.74, 3.54, 6.28], [4.45, 4.83, 6.27], [11.23, 6.15, 6.26], [4.47, 7.46, 6.27], [6.73, 0.92, 6.26], [6.71, 6.14, 6.27], [8.99, 7.46, 6.25], [2.2, 0.92, 6.26], [1.07, 0.26, 8.54], [3.34, 1.56, 8.5], [10.1, 2.86, 8.6], [5.62, 0.27, 8.47], [7.88, 1.59, 8.54], [5.61, 2.89, 8.49], [3.32, 4.17, 8.49], [5.59, 5.48, 8.54], [12.36, 6.78, 8.54], [7.86, 4.17, 8.55], [10.13, 5.46, 8.55], [7.81, 6.79, 8.46], [6.7, 6.11, 10.72], [9.0, 7.14, 10.52], [2.23, 0.9, 10.73], [11.27, 6.1, 10.7], [4.47, 7.38, 10.86], [6.68, 0.9, 10.7], [4.48, 2.29, 10.63], [6.7, 3.54, 10.84], [4.47, 4.82, 10.72], [9.0, 2.17, 10.91], [2.25, 3.52, 10.85], [8.98, 4.79, 11.03], [8.99, 5.2, 13.36], [7.5, 2.66, 13.29], [10.36, 7.89, 13.29], [6.04, 5.31, 13.2], [4.47, 2.66, 13.17], [7.59, 7.88, 13.25], [2.92, 5.28, 13.19], [1.44, 2.64, 13.28], [4.48, 7.9, 13.3], [7.46, 4.37, 13.97], [5.98, 1.8, 13.91], [8.98, 6.91, 14.02], [4.48, 4.43, 13.81], [2.97, 1.78, 13.89], [6.0, 7.04, 13.9], [10.52, 4.36, 13.94], [8.99, 1.78, 13.98], [11.96, 7.03, 13.85], [8.97, 6.95, 15.85], [7.47, 4.37, 15.84], [5.98, 1.77, 15.8], [5.98, 7.0, 15.8], [4.47, 4.39, 15.74], [2.97, 1.76, 15.77], [11.98, 7.0, 15.78], [10.5, 4.36, 15.82], [8.99, 1.77, 15.85], [7.46, 6.1, 16.48], [5.96, 3.51, 16.45], [4.47, 0.88, 16.42], [4.46, 6.12, 16.4], [2.98, 3.5, 16.41], [1.47, 0.9, 16.44], [10.49, 6.1, 16.44], [8.98, 3.51, 16.47], [7.48, 0.89, 16.44], [4.47, 0.88, 18.3], [7.46, 6.09, 18.36], [5.96, 3.49, 18.35], [1.47, 0.88, 18.31], [4.46, 6.11, 18.31], [2.97, 3.49, 18.29], [7.48, 0.88, 18.32], [10.48, 6.09, 18.31], [8.97, 3.5, 18.36], [7.46, 7.83, 18.94], [5.94, 5.23, 19.01], [4.46, 2.61, 18.95], [4.47, 7.85, 18.95], [2.95, 5.22, 18.9], [1.45, 2.62, 18.94], [10.47, 7.84, 18.91], [8.98, 5.23, 19.0], [7.47, 2.6, 19.01], [9.01, 8.39, 11.84]]}, "run_times": ["search for forms and paths on the learned potential PET-MAD (145 atoms): 2,560 s on 16 vCPUs (AMD EPYC).", "r²SCAN relaxations of forms, paths and saddles in the DFT code, 31 runs (82 to 145 atoms): 42 to 1,227 s each on 8 vCPUs (AMD EPYC, Intel Xeon).", "search for forms and paths on the learned potential PET-MAD, 15 runs (82 to 145 atoms): 3 to 937 s each on 8 vCPUs (AMD EPYC, Intel Xeon).", "r²SCAN single point, with a search for lower electronic states, in the DFT code, 19 runs (145 to 433 atoms): 30 to 92 s each on one H100.", "PBEsol stresses of the perfect crystal, for its lattice, in the DFT code (3 atoms): 20 s on 16 vCPUs (AMD EPYC).", "PBEsol single point, with a search for lower electronic states, in the DFT code, 6 runs (145 to 433 atoms): 19 to 34 s each on one H100.", "RPBE stresses of the perfect crystal, for its lattice, in the DFT code (3 atoms): 19 s on 16 vCPUs (AMD EPYC).", "RPBE single point, with a search for lower electronic states, in the DFT code, 6 runs (145 to 433 atoms): 20 to 38 s each on one H100.", "r²SCAN single point, with a search for lower electronic states, in the DFT code (144 atoms): 37 s on one H200.", "PBEsol single point, with a search for lower electronic states, in the DFT code (144 atoms): 16 s on one H200.", "RPBE single point, with a search for lower electronic states, in the DFT code (144 atoms): 18 s on one H200.", "r²SCAN single point, with a search for lower electronic states, in the DFT code, 6 runs (81 to 82 atoms): 231 to 919 s each on 8 vCPUs (AMD EPYC, Intel Xeon).", "PBEsol single point, with a search for lower electronic states, in the DFT code, 4 runs (81 to 82 atoms): 141 to 161 s each on 8 vCPUs (AMD EPYC, Intel Xeon).", "RPBE single point, with a search for lower electronic states, in the DFT code, 4 runs (81 to 82 atoms): 150 to 277 s each on 8 vCPUs (AMD EPYC, Intel Xeon).", "r²SCAN relaxation (82 atoms): 51 s on 8 vCPUs (AMD EPYC).", "rev-vdW-DF2 stresses of the perfect crystal, for its lattice, in the DFT code (3 atoms): 36 s on 16 vCPUs (Intel Xeon).", "rev-vdW-DF2 single point, with a search for lower electronic states, in the DFT code, 2 runs (81 to 82 atoms): 119 to 213 s each on 8 vCPUs (AMD EPYC, Intel Xeon).", "r²SCAN relaxation, 2 runs (433 atoms): 17 to 21 s each on one H100.", "rev-vdW-DF2 single point, with a search for lower electronic states, in the DFT code, 3 runs (432 to 433 atoms): 28 to 34 s each on one H100."]}